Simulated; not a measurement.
{"reaction": "VCl4 + SiHCl3 → V(SiCl3)Cl3 + HCl", "what": "Silylation in the gas: the SiCl3 of SiHCl3 takes the place of Cl on V, and that leaves with its H.", "about": "One reaction of two uncharged molecules in the gas. The first is a precursor for atomic layer or chemical vapour deposition, a fragment of one or the product of its earlier exchanges, and the other a co-reactant, etchant, by-product or radical that it may meet. Such reactions run where doses overlap, and are only analogues of those on a surface. The reaction was listed by rule, so the same pair may react faster in another way, and its molecules may never have been made. Each is taken as a monomer, though some, such as BH3 and many of Al's, dimerise. Formulas show which atoms are joined, and no multiple bonds.", "method": {"program": "PySCF 2.15.1, in Gaussian basis sets with density fitting. Elements beyond Kr have scalar-relativistic core potentials, and lighter ones no relativity.", "search": "The learned potential OrbMol-v2 searched each molecule's shapes, conformers and spins. It sought the path from random guesses with the bonds half made, and by drawing the free molecules together, and followed each saddle down on both sides. Isomers of one complex are taken to interconvert freely.", "structures": "The lowest few forms of each molecule and the lowest path's saddles were relaxed in ωB97X-D3(BJ), in def2-TZVP with def2-SVP on C and H. So were that path's intermediates, and the reactants' complex and the deepest one where the potential binds them by over 34 kJ/mol, in one whole spin. That functional also gave the harmonic vibrations (by finite differences), the dipoles, the Mayer bond orders and the Hirshfeld charges, whose free atoms are spherical, spin-restricted Hartree–Fock ones.", "energies": "Single points on those structures in def2-TZVPD, with no counterpoise correction. ωB97M-V is the main method, and each molecule has the spin that is lowest in it. Open shells are unrestricted, and so is a singlet saddle, pair's complex or molecule with a partly filled d shell, where ωB97X-D3(BJ) finds that lower. Those states were tested for stability only in that functional, from which the others start. The d⁰ molecules of Cr, Ru and Os were tested too, unless a doubt says otherwise, but are taken as open shells only where all four functionals prefer that by 8 kJ/mol or more, since exact exchange favours it. Other singlet molecules are restricted and untested. r²SCAN has no exact exchange, and usually puts barriers too low. Spin–orbit coupling is left out, but for the levels of free O, OH and halogen atoms, which are from separate first-order PBE0 runs in our DFT code.", "CCSD(T)": "On restricted Hartree–Fock orbitals with a frozen core, in def2-TZVPP, plus MP2's change on going to def2-QZVPP. It isn't extrapolated to a complete basis. Transition metals' outer s and p shells, and the d shells of Ga to Br and In to I, are correlated in these valence bases with no counterpoise correction, which overbinds their saddles and complexes (by up to 26 kJ/mol, or 39%, in a few tests in MP2).", "thermal_terms": "Ideal gases at 1 bar, of rigid rotors with unscaled harmonic vibrations, each in one conformer. The entropy of modes under about 100 cm⁻¹ is damped by Grimme's formula. All the methods share these terms.", "rates": "Transition-state theory from the free reactants over each saddle, with Eckart's tunnelling. That is in series with their meeting, as hard spheres 5 Å across, and with the products' parting, by detailed balance with such a meeting (or for a single product, with its falling apart at kT/h). They're forward rates, in the limit of high pressure, with any complex in a steady state. An error of 10 kJ/mol changes one eightfold at 300 °C. The shared entropies' error can be tenfold too, and isn't in the spread."}, "known_errors": ["Against measurements on small molecules, ωB97M-V missed three of our five marks. Its reaction enthalpies are off by 7 kJ/mol on average (8%) in 27 cases with no transition metal, which passed, and by 20 (24%) in 14 with one, which missed. Its 16 rates of abstraction are off threefold on average, which passed. Its 12 other rates are off twentyfold, and their changes between like cases by 106%, which missed. The worst are its only two of transition metals: Ti(NMe2)4 with NH3 is ten million times too slow, for no known reason, and Fe(CO)4 with H2, which changes spin, 20,000 times too fast. Its 20 activation energies are off by 7 kJ/mol (42%), which missed. In that order CCSD(T), which lacks that Ti case, is off by 6%, 16%, elevenfold, eightfold and 21%. Four more cases have no calculated rate. Nearly all the rates are of silanes and germanes, and none is of Mo, W, Ru, Rh or Ir, nor of an exchange between centres, a silylation, an addition to an oxo or a transfer of O.", "In 47 random cases with a rate, most of them small, a separate search from other random starts gave one over ten times higher in 1 (2%), by 300,000 times, and over ten times lower in 2.", "DFT refines only the potential's lowest saddle for a stage, unless that fails. "], "molecules": {"VCl4": {"spin": "doublet", "reacting_bonds": ["V–Cl 2.12 Å, order 1.20"], "charges_e": ["V +0.34"], "dipole_D": 0.0, "symmetry_number": 12}, "SiHCl3": {"spin": "singlet", "reacting_bonds": ["H–Si 1.47 Å, order 0.94"], "dipole_D": 0.83, "symmetry_number": 3}, "V(SiCl3)Cl3": {"spin": "doublet", "reacting_bonds": ["V–Si 2.42 Å, order 0.91"], "charges_e": ["V +0.27"], "dipole_D": 1.27, "symmetry_number": 3}, "HCl": {"spin": "singlet", "reacting_bonds": ["H–Cl 1.28 Å, order 0.99"], "dipole_D": 1.26, "symmetry_number": 1}}, "reaction_enthalpy_at_298_K_kJ_mol": {"ωB97M-V": 93.5, "PW6B95-D3(BJ)": 100.9, "PBE0-D3(BJ)": 98.7, "r²SCAN-D4": 121.0, "CCSD(T)": 102.8, "range": "27.5 kJ/mol, 27% of their mean size", "signs": "agree"}, "of_which_zero_point_kJ_mol": -7.2, "reaction_entropy_at_298_K_J_mol_K": -9.6, "ωB97M-V_reaction_free_energy_at_1_bar_kJ_mol": {"100 °C": 98.3, "200 °C": 100.9, "300 °C": 103.6, "400 °C": 106.4}, "paths": [{"whole_spin": "doublet", "tries": 192, "path": "The lowest found. A lower one may exist.", "stages": [{"saddle_between": "the reactants' complex and the products' complex, by descents in DFT", "imaginary_mode_cm-1": "653i", "enthalpy_over_the_free_reactants_at_298_K_kJ_mol": {"ωB97M-V": 175.6, "PW6B95-D3(BJ)": 166.2, "PBE0-D3(BJ)": 157.1, "r²SCAN-D4": 169.5, "range": "18.5 kJ/mol, 11% of their mean size", "signs": "agree"}, "of_which_zero_point_kJ_mol": -8.7, "entropy_at_298_K_J_mol_K": -151.2, "parting": ["V–Cl 2.44 Å, order 0.61", "H–Si 1.95 Å, order 0.15"], "forming": ["V–Si 2.73 Å, order 0.54", "H–Cl 1.40 Å, order 0.60"], "other_bonds_between_the_two": ["V–H 1.95 Å, order 0.16"], "charge_on_the_first_reactants_atoms_e": -0.06, "spin_on_them": 1.29, "structure_Å": "V 0.00 0.00 0.00; Cl 1.79 -1.07 0.53; Cl -1.08 0.59 1.77; Cl 0.40 1.69 -1.30; Cl -1.28 -0.90 -1.87; Cl -0.14 -2.45 3.01; Si -0.87 -2.33 1.14; H -1.11 -1.49 -0.60; Cl -0.24 -3.96 0.09; Cl -2.90 -2.40 1.23"}]}], "rates": {"°C": [100, 200, 300, 400], "log10_rate_constant_cm3_per_molecule_and_s": {"ωB97M-V": [-38.9, -33.7, -30.2, -27.8], "PW6B95-D3(BJ)": [-37.6, -32.6, -29.4, -27.0], "PBE0-D3(BJ)": [-36.3, -31.6, -28.5, -26.3], "r²SCAN-D4": [-38.0, -33.0, -29.7, -27.3], "range": [2.6, 2.1, 1.7, 1.5]}, "ωB97M-V_log10_chance_per_collision": [-29.3, -24.1, -20.7, -18.3], "ωB97M-V_limited_at_300_°C_by": "a saddle", "ωB97M-V_tunnelling_factor_at_the_highest_saddle": [1.3, 1.2, 1.1, 1.1]}, "doubts": ["Some of these results are doubtful; see the notes after them."], "notes_on_the_results": {"doubts": ["The doublet saddle mixes spins (⟨S²⟩ is 1.06 in ωB97M-V, for 0.75), so one determinant describes it poorly, and nothing was projected out."]}, "run_times": ["search over shapes, conformers and spins, with the learned potential OrbMol-v2, 4 runs (2 to 8 atoms): 10 to 17 s each on 4 vCPUs (AMD EPYC, Intel Xeon).", "ωB97X-D3(BJ) relaxations and vibrations, and single points in four functionals, in PySCF, 2 runs (5 to 8 atoms): 1,473 to 7,638 s each on 16 vCPUs (AMD EPYC, Intel Xeon).", "ωB97X-D3(BJ) relaxations and vibrations, and single points in four functionals, in PySCF (5 atoms): 83 s on 8 vCPUs (Intel Xeon).", "ωB97X-D3(BJ) relaxations and vibrations, and single points in four functionals, in PySCF (2 atoms): 8 s on 4 vCPUs (AMD EPYC).", "search for a reaction's path, with the learned potential OrbMol-v2, 2 runs (10 atoms): 128 to 413 s each on 16 vCPUs (AMD EPYC, Intel Xeon).", "ωB97X-D3(BJ) saddle search and vibrations, and single points in four functionals, in PySCF (10 atoms): 7,752 s on 16 vCPUs (AMD EPYC).", "CCSD(T) in a triple-zeta basis, and MP2 in that and a quadruple-zeta one, in PySCF (5 atoms): 1,259 s on 16 vCPUs (Intel Xeon).", "CCSD(T) in a triple-zeta basis, and MP2 in that and a quadruple-zeta one, in PySCF, 2 runs (2 to 5 atoms): 4 to 143 s each on 4 vCPUs (AMD EPYC).", "CCSD(T) in a triple-zeta basis, and MP2 in that and a quadruple-zeta one, in PySCF (8 atoms): 14,879 s on 32 vCPUs (AMD EPYC)."]}